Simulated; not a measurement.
{"formula": "V3PtBe8", "space_group": "P3m1", "property": "magnetic ground state among collinear orders", "method": {"name": "r²SCAN", "program": "dft", "known_error": "On metals of V to Ni other than oxides and halides in our tests, it told rightly whether a magnet has a net moment or is an antiferromagnet in 82 of 96, made strong magnets' net moments 14% too large on average, and gave moments to 13 of 22 that have no magnetic order. Its competing phases and elements may have used any of our builds. Put on one zero, their energies agreed within 0.13 meV per atom in nine of ten, but about one magnetic run in fifty ended in another state."}, "notes": ["The moments are spins alone, and a site's is that within a sphere whose radius is about 0.4 of its atom's shortest bond.", "A label such as V1 counts that element's sites, in the structure's order.", "The values with spin–orbit coupling rest on a further run, with no atom moved and the spins started along c. All the others leave it out.", "The polarisation is averaged over about 0.1 eV.", "Moments that are too large can reverse the polarisation's sign, as they do in iron.", "In our tests r²SCAN made most magnetic metals' net moments too large, a few by over half. A weak moment can be several times too large, and even a large one may not be real."], "caution": "Some of these results are doubtful; see the notes after them.", "structure": {"cell": {"a": 4.344, "c": 7.15}, "sites": [["V", "1a", 0, 0, 0], ["V", "1a", 0, 0, 0.3639], ["V", "1b", "1/3", "2/3", 0.4897], ["Pt", "1b", "1/3", "2/3", 0.8606], ["Be", "1c", "2/3", "1/3", 0.4358], ["Be", "1c", "2/3", "1/3", 0.9325], ["Be", "3d", 0.4981, 0.5019, 0.183], ["Be", "3d", 0.836, 0.164, 0.68]], "relaxed_in": "r²SCAN", "starting_structure": "a guess, made by putting other elements into another crystal's structure, and relaxing or resizing it with learned potentials"}, "values": {"magnetic_order": "ferrimagnetic", "kind_of_order_is_decided_in_this_method": true, "net_moment_μB_per_formula_unit": 1.08, "magnetisation_T": 0.11, "site_moments_μB": {"V1": 1.32, "V2": -1.18, "V3": 0.96, "Pt": 0.04}, "spin_polarisation_at_fermi_level_percent": 64, "with_spin_orbit": {"sizes_of_spin_moments_μB": {"V": {"from": 0.97, "to": 1.31}}, "net_spin_moment_μB_per_formula_unit": 1.11}, "without_it_on_the_same_k_points": {"sizes_of_spin_moments_μB": {"V": {"from": 0.97, "to": 1.32}}, "net_spin_moment_μB_per_formula_unit": 1.1}, "list_of_orders": [{"order": "the ground state's order (spins opposed in all of the V1–V2 pairs at 2.60 Å, all of the V2–V3 pairs at 2.66 Å, none of the V1–V3 pairs at 4.31 Å and none at 4.43 Å)", "energy_meV_per_magnetic_atom": 0}, {"order": "spins opposed in all of the V1–V2 pairs at 2.60 Å, all of the V2–V3 pairs at 2.66 Å, none of the V1–V3 pairs at 4.31 Å and all at 4.43 Å", "energy_meV_per_magnetic_atom": 9.4}, {"order": "spins opposed in all of the V1–V2 pairs at 2.60 Å, 2/3 of the V2–V3 pairs at 2.66 Å, 1/3 of the V1–V3 pairs at 4.31 Å and 2/3 at 4.43 Å (0.3 to 1.1 μB on V)", "energy_meV_per_magnetic_atom": 46}]}, "ground_state": {"method": "r²SCAN", "program": "dft", "energy_above_hull_meV_per_atom": 0}, "notes_on_the_results": {"notes": ["By their coarse meshes of k-points, the list's energies can be several meV off.", "Spins are opposed in all of the V1–V2 pairs at 2.60 Å and in all of the V2–V3 pairs at 2.66 Å.", "This is the lowest state found from 16 collinear starts. The list's distances and energies, per V, are from rougher runs with fewer k-points, on the structure relaxed from parallel spins. Some spins of a parallel start turned over by themselves, so there is no relaxed parallel state to compare with. The list leaves out further states, from +52 up.", "It isn't a half-metal: the minority spin has a gap of 0.08 eV, but the Fermi level lies 0.12 eV below it."]}}